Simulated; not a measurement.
{"material": "Fm-3m LaMg₃(110) on P-4m2 HgCdTe₂(112) [zincblende (110)]", "family": "metals on semiconductors and insulators", "design": {"substrate": "HgCdTe2", "film": "LaMg3", "fit": 1}, "method": "One abrupt interface between two stoichiometric slabs in vacuum, at 0 K, with the film strained to the substrate. Indices are on the axes of each space group's standard setting. Each crystal was relaxed beforehand in r²SCAN+rVV10 in VASP. The learned potential PET-MAD ranked its faces and endings, and with D3 chose the arrangement, and but for magnetic metals and some other magnets set the film's thinning and inner displacements and each slab's far face, which DFT holds as they are. r²SCAN+rVV10 in our DFT code (PAW, 480 eV, dipole correction) relaxed up to 6 Å on each side of the interface, and the same atoms of each slab alone, for up to three pairs of endings. The values are those of the pair with the highest work of separation less the cost of its two cuts, which is the potential's less what the bare slabs gain in DFT. Band edges are those of the unstrained bulk crystals in HSE06, plus any spin–orbit shift from r²SCAN in VASP, lined up by the atoms' potentials in each slab's middle, and followed to the interface along any field there.", "check_against_measurements": {"summary": "The barriers were compared with published measurements on 249 pairs, whatever face was measured and with a pair's two barriers related by its measured gap, and were 0.45 eV off for electrons and 0.53 for holes (root mean square), with the largest misses on wide gaps. Their differences between two substrates under one metal beat predicting none, though for electrons only narrowly without the gaps of over 5 eV, but those between two metals on one substrate didn't: they were 0.44 eV off against 0.38, though 70% of those measured at 0.2 eV or more had the right sign. The works were compared with those of 62 pairs, mostly from liquid drops on ceramics or glass and then raised by 28% (the median by which the solid metals' calculated surface energies exceed their liquids' measured surface tensions), and were 0.76 J/m² too high on average, most of all on nitrides, SiC and diamond, and their differences were worse than predicting none (1.04 against 0.54 J/m²). The dipole is unchecked. Where two metals' barriers were calculated to differ by 0.65 eV or more, the measured difference was typically a third of that, so a ranking of metals is the calculation's, and may not hold in real contacts. The 25 electron barriers that were calculated at 0.6 eV or less, with 1.5 eV or more for holes, were 0.5 eV too low on average. About a fifth of the library was added after this comparison: most of its magnets, ordered alloys and semimetals, every crystal of over 24 atoms, and those with Pr, Nd or a noble gas. Eleven electron barriers with those metals, seven of them Cr's, were then 0.77 eV off, or 0.43 without Cr on BN, which was 2.2 eV too low. Three more were stopped unfinished.", "properties": {"electron barrier": {"bar": "missed, with an error in a change of substrate of 0.63 eV, against a bar of 0.40 and 1.31 for predicting no change", "least_change_taken_as_resolved": "0.65 eV"}, "hole barrier": {"bar": "missed, with an error in a change of substrate of 0.80 eV, against a bar of 0.40 and 1.71 for predicting no change", "least_change_taken_as_resolved": "0.8 eV"}}, "failed": {"a barrier's change between two metals on one substrate": "an error of 0.44 eV, against a bar of 0.40 and 0.38 for predicting no change", "work of separation": "an error in a change of 1.04 J/m², against a bar of 0.45 and 0.54 for predicting no change"}}, "known_limit": "Against measurements of liquid metals on crystals with a gap, this method's works of separation did worse than predicting no change. They are those of ideal, clean faces, and can be many times the measured ones, above all on diamond, SiC and nitrides.", "warnings": ["Spin–orbit coupling may close or invert HgCdTe₂'s gap, which these edges don't allow for, so they may be out by a few tenths of an eV.", "HgCdTe₂ is a small ordered cell, which stands for a crystal whose mixed atoms are usually disordered. Its gap and band edges may differ from a random one's by a few tenths of an eV.", "Nothing tests how far the two crystals would react in time, or whether this interface could be grown. Other faces, endings or oxygen contents can give very different values."], "caution": "Some of these results are doubtful; see the notes after them.", "substrate": {"formula": "HgCdTe2", "space_group": "P-4m2", "lattice_lengths_A": [4.609, 4.609, 6.555], "face": "(112)", "cells_in_the_ending": 1, "outer_planes_before_relaxing": "HgCdTe₂, HgCdTe₂ at 2.3 Å", "on_the_relaxed_bare_face": "each element's outermost atom lies at a depth of 0.0 Å for Te, 0.8 Å for Hg and 0.9 Å for Cd", "hse06_gap_eV": 0.43, "r2scan_rvv10_gap_without_spin_orbit_coupling_eV": 0.29, "spin_orbit_coupling_included": true, "bare_ionisation_energy_eV": 5.16, "bare_electron_affinity_eV": 4.72}, "film": {"formula": "LaMg3", "space_group": "Fm-3m", "lattice_lengths_A": [7.47, 7.47, 7.47], "face": "(110)", "cells_in_the_ending": 1, "outer_planes_before_relaxing": "LaMg₃, LaMg₃ at 2.6 Å", "on_the_relaxed_bare_face": "each element's outermost atom lies at a depth of 0.0 Å for Mg and 0.1 Å for La", "note": "The lattice lengths are the unstrained crystal's, and the bare levels the strained film's.", "bare_work_function_eV": 3.61}, "fit": "3 cells of LaMg₃(110) on 2 of HgCdTe₂(112), with [1-1-2] along [11-1], in 120.5 Å² and 140 atoms; the film is strained by +1.1% and +0.8% in the plane and −0.5% along its normal", "values": {"electron_barrier_eV": -0.51, "hole_barrier_eV": 0.94, "work_of_separation_J_per_m2": 1.45, "shortest_distance_across_A": 2.8, "interface_dipole_eV": -0.61}, "standard_errors": {"electron_barrier_eV": 0.51, "hole_barrier_eV": 0.51, "interface_dipole_eV": 0.51}, "definitions": {"electron_barrier_eV": "The substrate's conduction edge less the Fermi level.", "hole_barrier_eV": "The Fermi level less the substrate's valence edge.", "work_of_separation_J_per_m2": "The energy to part the interface into two relaxed slabs, with the film still strained.", "shortest_distance_across_A": "The shortest distance between an atom of the substrate and one of the film.", "interface_dipole_eV": "How far joining raises the film's levels against the substrate's, from where a common vacuum level puts them.", "standard_errors": "Rough allowances for tied endings, a field in a slab, charge in r²SCAN's bands or a semimetal's gap on the k-mesh. They aren't statistical, and leave out the method's own error."}, "search": ["the learned potential PET-MAD, with D3's dispersion, relaxed 32 placings, and has a work of separation of 1.44 J/m² for this one", "HgCdTe₂ ends, before relaxing and in one cell of its face, in HgCdTe₂, HgCdTe₂ at 2.3 Å", "LaMg₃ ends, before relaxing and in one cell of its face, in LaMg₃, LaMg₃ at 2.6 Å", "HgCdTe₂'s indices are on its ordered cell's axes, and its (112) is the (110) face of its parent zincblende"], "other_endings": [], "bonding": "shortest distance across 2.80 Å (Mg–Cd, the film's atom first); contacts within 1.17 times their covalent radii and 0.7 Å of both atoms' shortest: Mg–Cd 2.5 per nm² at 2.80–3.07 Å, Mg–Hg 4.1 per nm² at 2.81–3.15 Å, Mg–Te 5.8 per nm² at 2.83–3.12 Å, La–Hg 1.7 per nm² at 3.08–3.15 Å, La–Te 5.0 per nm² at 3.15–3.30 Å, La–Cd 1.7 per nm² at 3.20–3.80 Å", "structure": {"cell_A": [[0.0, 9.244, 0.0], [-13.036, 0.0, 0.0], [0.0, 0.0, 48.0]], "symbols": "Te Hg Cd Te Te Hg Cd Te Te Hg Cd Te Te Hg Cd Te Te Hg Cd Te Te Hg Cd Te Te Hg Cd Te Te Hg Cd Te Te Hg Cd Te Te Hg Cd Te Te Hg Cd Te Te Hg Cd Te Te Hg Cd Te Te Hg Cd Te Te Hg Cd Te Te Hg Cd Te Te Hg Cd Te Te Hg Cd Te Te Hg Cd Te Te Hg Cd Te La Mg Mg Mg La Mg Mg Mg La Mg Mg Mg La Mg Mg Mg La Mg Mg Mg La Mg Mg Mg La Mg Mg Mg La Mg Mg Mg La Mg Mg Mg La Mg Mg Mg La Mg Mg Mg La Mg Mg Mg La Mg Mg Mg La Mg Mg Mg La Mg Mg Mg", "substrate_atoms": 80, "positions_from_the_learned_potential_A": [[-1.75, 6.88, 6.95], [-6.97, 9.22, 7.76], [-6.96, 4.57, 7.79], [-1.79, 2.28, 6.99], [-4.81, 4.58, 9.54], [-3.11, 6.88, 9.39], [-3.2, 2.25, 9.43], [-4.84, 9.18, 9.54], [-1.63, 2.23, 11.81], [-6.52, 4.54, 11.81], [-6.52, 9.17, 11.81], [-1.63, 6.86, 11.82], [-4.89, 9.17, 14.12], [-3.26, 2.25, 14.12], [-3.26, 6.87, 14.12], [-4.89, 4.56, 14.13], [-1.63, 6.88, 16.43], [-6.52, 9.19, 16.43], [-6.52, 4.57, 16.43], [-1.63, 2.26, 16.44], [-4.89, 4.58, 18.74], [-3.26, 6.89, 18.75], [-3.26, 2.27, 18.75], [-4.89, 9.21, 18.75], [-1.63, 2.28, 21.05], [-6.52, 4.6, 21.06], [-6.52, 9.22, 21.06], [-1.63, 6.91, 21.06], [-4.89, 9.23, 23.36], [-3.26, 2.3, 23.37], [-3.26, 6.92, 23.37], [-4.89, 4.61, 23.37], [-1.69, 7.13, 25.66], [-6.65, 8.89, 25.5], [-6.53, 4.36, 25.57], [-1.71, 2.63, 25.73], [-5.02, 4.12, 28.07], [-1.92, 7.89, 28.41], [-1.72, 1.73, 28.42], [-5.44, 8.36, 28.41], [-8.26, 6.88, 6.95], [-0.45, 9.22, 7.76], [-0.44, 4.57, 7.79], [-8.31, 2.28, 6.99], [-11.33, 4.58, 9.54], [-9.63, 6.88, 9.39], [-9.72, 2.25, 9.43], [-11.36, 9.18, 9.54], [-8.15, 2.23, 11.81], [-13.04, 4.54, 11.81], [-13.04, 9.17, 11.81], [-8.15, 6.86, 11.82], [-11.41, 9.17, 14.12], [-9.78, 2.25, 14.12], [-9.78, 6.87, 14.12], [-11.41, 4.56, 14.13], [-8.15, 6.88, 16.43], [-13.04, 9.19, 16.43], [-13.04, 4.57, 16.43], [-8.15, 2.26, 16.44], [-11.41, 4.58, 18.74], [-9.78, 6.89, 18.75], [-9.78, 2.27, 18.75], [-11.41, 9.21, 18.75], [-8.15, 2.28, 21.05], [-13.04, 4.6, 21.06], [-13.04, 9.22, 21.06], [-8.15, 6.91, 21.06], [-11.41, 9.23, 23.36], [-9.78, 2.3, 23.37], [-9.78, 6.92, 23.37], [-11.41, 4.61, 23.37], [-8.32, 6.62, 25.85], [-0.28, 0.3, 25.31], [-12.99, 4.89, 25.64], [-8.18, 2.08, 25.74], [-12.22, 5.73, 28.33], [-9.42, 8.41, 28.49], [-9.4, 3.09, 28.11], [-11.69, 1.12, 27.98], [-7.75, 6.52, 40.91], [-9.92, 0.35, 40.73], [-6.7, 0.4, 41.05], [-8.8, 3.39, 41.05], [-7.75, 1.89, 38.39], [-5.58, 8.05, 38.38], [-11.01, 1.89, 38.32], [-8.83, 8.05, 38.32], [-7.74, 6.52, 35.75], [-9.92, 0.36, 35.76], [-6.65, 0.34, 35.75], [-8.84, 3.45, 35.75], [-7.69, 1.8, 33.2], [-5.52, 8.09, 33.2], [-11.01, 2.02, 33.16], [-8.63, 7.79, 32.76], [-7.53, 5.92, 28.92], [-10.03, 0.47, 30.88], [-7.0, 0.31, 30.44], [-8.82, 3.45, 30.79], [-3.4, 0.35, 40.91], [-5.58, 3.43, 40.73], [-2.35, 3.48, 41.05], [-4.45, 6.47, 41.05], [-3.4, 4.97, 38.39], [-1.23, 1.89, 38.38], [-6.67, 4.97, 38.32], [-4.49, 1.89, 38.32], [-3.4, 0.35, 35.75], [-5.57, 3.44, 35.76], [-2.31, 3.42, 35.75], [-4.49, 6.53, 35.75], [-3.43, 5.06, 33.11], [-1.2, 1.88, 33.12], [-6.83, 5.18, 32.73], [-4.42, 1.96, 33.19], [-3.42, 0.19, 30.68], [-5.67, 3.24, 30.73], [-2.53, 3.47, 30.52], [-4.16, 6.12, 29.93], [-12.09, 3.43, 40.91], [-1.23, 6.51, 40.73], [-11.04, 6.56, 41.05], [-0.11, 0.3, 41.05], [-12.09, 8.06, 38.39], [-9.92, 4.97, 38.38], [-2.32, 8.06, 38.32], [-0.14, 4.97, 38.32], [-12.09, 3.43, 35.75], [-1.23, 6.52, 35.76], [-11.0, 6.5, 35.75], [-0.15, 0.37, 35.75], [-12.04, 8.12, 33.19], [-9.99, 4.96, 33.23], [-2.2, 8.03, 33.28], [-0.1, 4.95, 33.14], [-12.15, 3.33, 30.32], [-1.16, 6.38, 30.75], [-10.79, 6.6, 30.62], [-13.02, 9.18, 30.27]], "relaxed_positions_A": [[-1.75, 6.88, 6.95], [-6.97, 9.22, 7.76], [-6.96, 4.57, 7.79], [-1.79, 2.28, 6.99], [-4.81, 4.58, 9.54], [-3.11, 6.88, 9.39], [-3.2, 2.25, 9.43], [-4.84, 9.18, 9.54], [-1.63, 2.23, 11.81], [-6.52, 4.54, 11.81], [-6.52, 9.17, 11.81], [-1.63, 6.86, 11.82], [-4.89, 9.17, 14.12], [-3.26, 2.25, 14.12], [-3.26, 6.87, 14.12], [-4.89, 4.56, 14.13], [-1.63, 6.88, 16.43], [-6.52, 9.19, 16.43], [-6.52, 4.57, 16.43], [-1.63, 2.26, 16.44], [-4.89, 4.58, 18.74], [-3.26, 6.89, 18.75], [-3.26, 2.27, 18.75], [-4.89, 9.21, 18.75], [-1.63, 2.28, 21.05], [-6.52, 4.6, 21.06], [-6.52, 9.22, 21.06], [-1.63, 6.91, 21.06], [-4.89, 9.23, 23.36], [-3.26, 2.3, 23.37], [-3.26, 6.92, 23.37], [-4.89, 4.61, 23.37], [-1.73, 7.09, 25.66], [-6.6, 8.92, 25.62], [-6.52, 4.4, 25.63], [-1.72, 2.63, 25.71], [-4.99, 4.14, 28.05], [-1.92, 7.86, 28.45], [-1.65, 1.66, 28.4], [-5.44, 8.42, 28.34], [-8.26, 6.88, 6.95], [-0.45, 9.22, 7.76], [-0.44, 4.57, 7.79], [-8.31, 2.28, 6.99], [-11.33, 4.58, 9.54], [-9.63, 6.88, 9.39], [-9.72, 2.25, 9.43], [-11.36, 9.18, 9.54], [-8.15, 2.23, 11.81], [-13.04, 4.54, 11.81], [-13.04, 9.17, 11.81], [-8.15, 6.86, 11.82], [-11.41, 9.17, 14.12], [-9.78, 2.25, 14.12], [-9.78, 6.87, 14.12], [-11.41, 4.56, 14.13], [-8.15, 6.88, 16.43], [-13.04, 9.19, 16.43], [-13.04, 4.57, 16.43], [-8.15, 2.26, 16.44], [-11.41, 4.58, 18.74], [-9.78, 6.89, 18.75], [-9.78, 2.27, 18.75], [-11.41, 9.21, 18.75], [-8.15, 2.28, 21.05], [-13.04, 4.6, 21.06], [-13.04, 9.22, 21.06], [-8.15, 6.91, 21.06], [-11.41, 9.23, 23.36], [-9.78, 2.3, 23.37], [-9.78, 6.92, 23.37], [-11.41, 4.61, 23.37], [-8.34, 6.63, 25.85], [-0.36, 0.26, 25.28], [-12.99, 4.87, 25.68], [-8.16, 2.12, 25.69], [-12.26, 5.78, 28.31], [-9.54, 8.3, 28.47], [-9.42, 3.16, 28.06], [-11.65, 1.15, 27.95], [-7.71, 6.49, 40.97], [-9.89, 0.32, 40.79], [-6.67, 0.38, 41.11], [-8.76, 3.36, 41.11], [-7.71, 1.87, 38.45], [-5.54, 8.03, 38.44], [-10.98, 1.87, 38.38], [-8.8, 8.03, 38.37], [-7.71, 6.49, 35.81], [-9.88, 0.33, 35.81], [-6.62, 0.32, 35.81], [-8.8, 3.42, 35.81], [-7.69, 1.79, 33.2], [-5.5, 8.06, 33.21], [-11.02, 2.0, 33.17], [-8.61, 7.79, 32.81], [-7.46, 5.98, 28.96], [-10.0, 0.43, 30.87], [-6.98, 0.35, 30.41], [-8.77, 3.44, 30.76], [-3.37, 0.33, 40.97], [-5.54, 3.41, 40.79], [-2.32, 3.46, 41.11], [-4.42, 6.44, 41.11], [-3.37, 4.95, 38.45], [-1.2, 1.87, 38.44], [-6.64, 4.95, 38.38], [-4.45, 1.87, 38.37], [-3.36, 0.33, 35.81], [-5.54, 3.41, 35.81], [-2.27, 3.4, 35.81], [-4.46, 6.51, 35.81], [-3.4, 5.01, 33.11], [-1.18, 1.87, 33.12], [-6.82, 5.15, 32.78], [-4.41, 1.9, 33.21], [-3.41, 0.2, 30.63], [-5.61, 3.24, 30.72], [-2.45, 3.45, 30.5], [-4.08, 6.12, 29.94], [-12.06, 3.41, 40.97], [-1.2, 6.49, 40.79], [-11.01, 6.54, 41.11], [-0.07, 0.28, 41.11], [-12.06, 8.03, 38.45], [-9.89, 4.95, 38.44], [-2.29, 8.03, 38.38], [-0.11, 4.95, 38.37], [-12.06, 3.41, 35.81], [-1.19, 6.49, 35.81], [-10.96, 6.48, 35.81], [-0.11, 0.34, 35.81], [-12.05, 8.08, 33.21], [-9.95, 4.95, 33.22], [-2.23, 8.03, 33.26], [-0.07, 4.9, 33.15], [-12.09, 3.36, 30.32], [-1.09, 6.38, 30.74], [-10.78, 6.6, 30.62], [-13.0, 9.23, 30.34]], "largest_force_eV_per_A": 0.03}, "notes_on_the_results": {"warnings": ["The Fermi level has reached r²SCAN's own conduction band, whose carriers hold it back, so the barriers are less sure. The edges are read just behind the relaxed atoms.", "A negative barrier's size isn't reliable, since the edges were corrected after the charge had settled, and the k-mesh misses the band's extremum. It means that there is little or no barrier, and that the other is about the gap.", "The joined cell has rearranged, moving an atom of Cd in HgCdTe₂ by 1.8 Å and an atom of La in LaMg₃ by 1.7 Å, and another search could end elsewhere.", "The crystals have begun to react or mix, and the values include that. These atoms have lost at least half of their shortest bonds to their own crystal, and are bonded to the other: 1 Te of HgCdTe₂ (from Cd to Mg)."]}, "run_times": ["structure search with the learned potential PET-MAD and D3 (140 atoms): 198 s on 16 vCPUs (Intel Xeon).", "r²SCAN+rVV10 potentials and edges of a bulk crystal in our DFT code (4 atoms): 4 s on 16 vCPUs (AMD EPYC).", "HSE06 band edges of a bulk crystal in our DFT code (4 atoms): 8 s on 16 vCPUs (AMD EPYC).", "r²SCAN+rVV10 relaxation of a slab in our DFT code, 3 runs (60 to 140 atoms): 86 to 420 s each on 16 vCPUs (AMD EPYC).", "r²SCAN+rVV10 single point of a slab in our DFT code (140 atoms): 343 s on 60 vCPUs (Intel Xeon).", "r²SCAN+rVV10 single point of a slab in our DFT code, 2 runs (60 to 80 atoms): 71 to 330 s each on 16 vCPUs (AMD EPYC)."]}